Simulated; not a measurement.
{"material": "Im-3m Ta(100) on R-3c Ga₂O₃(01-12)", "family": "metals on semiconductors and insulators", "design": {"substrate": "Ga2O3 R-3c", "film": "Ta", "fit": 1}, "method": "One abrupt interface between two stoichiometric slabs in vacuum, at 0 K, with the film strained to the substrate. Indices are on the axes of each space group's standard setting. Each crystal was relaxed beforehand in r²SCAN+rVV10 in VASP. The learned potential PET-MAD ranked its faces and endings, and with D3 chose the arrangement, and but for magnetic metals and some other magnets set the film's thinning and inner displacements and each slab's far face, which DFT holds as they are. r²SCAN+rVV10 in our DFT code (PAW, 480 eV, dipole correction) relaxed up to 6 Å on each side of the interface, and the same atoms of each slab alone, for up to three pairs of endings. The values are those of the pair with the highest work of separation less the cost of its two cuts, which is the potential's less what the bare slabs gain in DFT. Band edges are those of the unstrained bulk crystals in HSE06, plus any spin–orbit shift from r²SCAN in VASP, lined up by the atoms' potentials in each slab's middle, and followed to the interface along any field there.", "check_against_measurements": {"summary": "The barriers were compared with published measurements on 249 pairs, whatever face was measured and with a pair's two barriers related by its measured gap, and were 0.45 eV off for electrons and 0.53 for holes (root mean square), with the largest misses on wide gaps. Their differences between two substrates under one metal beat predicting none, though for electrons only narrowly without the gaps of over 5 eV, but those between two metals on one substrate didn't: they were 0.44 eV off against 0.38, though 70% of those measured at 0.2 eV or more had the right sign. The works were compared with those of 62 pairs, mostly from liquid drops on ceramics or glass and then raised by 28% (the median by which the solid metals' calculated surface energies exceed their liquids' measured surface tensions), and were 0.76 J/m² too high on average, most of all on nitrides, SiC and diamond, and their differences were worse than predicting none (1.04 against 0.54 J/m²). The dipole is unchecked. Where two metals' barriers were calculated to differ by 0.65 eV or more, the measured difference was typically a third of that, so a ranking of metals is the calculation's, and may not hold in real contacts. The 25 electron barriers that were calculated at 0.6 eV or less, with 1.5 eV or more for holes, were 0.5 eV too low on average. About a fifth of the library was added after this comparison: most of its magnets, ordered alloys and semimetals, every crystal of over 24 atoms, and those with Pr, Nd or a noble gas. Eleven electron barriers with those metals, seven of them Cr's, were then 0.77 eV off, or 0.43 without Cr on BN, which was 2.2 eV too low. Three more were stopped unfinished.", "properties": {"electron barrier": {"bar": "missed, with an error in a change of substrate of 0.63 eV, against a bar of 0.40 and 1.31 for predicting no change", "least_change_taken_as_resolved": "0.65 eV"}, "hole barrier": {"bar": "missed, with an error in a change of substrate of 0.80 eV, against a bar of 0.40 and 1.71 for predicting no change", "least_change_taken_as_resolved": "0.8 eV"}}, "failed": {"a barrier's change between two metals on one substrate": "an error of 0.44 eV, against a bar of 0.40 and 0.38 for predicting no change", "work of separation": "an error in a change of 1.04 J/m², against a bar of 0.45 and 0.54 for predicting no change"}}, "known_limit": "Against measurements of liquid metals on crystals with a gap, this method's works of separation did worse than predicting no change. They are those of ideal, clean faces, and can be many times the measured ones, above all on diamond, SiC and nitrides. Our DFT code often warns that a k-mesh, which is shifted off Γ, lacks the crystal's symmetry. For 107 bulk crystals with that warning, the HSE06 gaps were within 0.1 eV of VASP's. Its effect on the slabs is untested.", "warnings": ["Nothing tests how far the two crystals would react in time, or whether this interface could be grown. Other faces, endings or oxygen contents can give very different values."], "substrate": {"formula": "Ga2O3", "space_group": "R-3c", "lattice_lengths_A": [4.985, 4.985, 13.421], "face": "(01-12)", "cells_in_the_ending": 1, "outer_planes_before_relaxing": "O₂, Ga₂ at 0.3 Å, O₂ at 1.1 Å, Ga₂ at 1.9 Å", "on_the_relaxed_bare_face": "each element's outermost atom lies at a depth of 0.0 Å for O and 0.4 Å for Ga", "hse06_gap_eV": 4.63, "r2scan_rvv10_gap_without_spin_orbit_coupling_eV": 3.53, "spin_orbit_coupling_included": true, "bare_ionisation_energy_eV": 8.15, "bare_electron_affinity_eV": 3.52}, "film": {"formula": "Ta", "space_group": "Im-3m", "lattice_lengths_A": [3.294, 3.294, 3.294], "face": "(100)", "cells_in_the_ending": 1, "outer_planes_before_relaxing": "Ta, Ta at 1.6 Å", "note": "The lattice lengths are the unstrained crystal's, and the bare levels the strained film's.", "bare_work_function_eV": 4.02}, "fit": "5 cells of Ta(100) on 2 of Ga₂O₃(01-12), with [012] along [20-2-1], in 53.0 Å² and 135 atoms; the film is strained by +2.1% and −4.3% in the plane and +1.8% along its normal", "values": {"electron_barrier_eV": 0.64, "hole_barrier_eV": 4.0, "work_of_separation_J_per_m2": 3.01, "shortest_distance_across_A": 2.03, "interface_dipole_eV": -0.14}, "standard_errors": {}, "definitions": {"electron_barrier_eV": "The substrate's conduction edge less the Fermi level.", "hole_barrier_eV": "The Fermi level less the substrate's valence edge.", "work_of_separation_J_per_m2": "The energy to part the interface into two relaxed slabs, with the film still strained.", "shortest_distance_across_A": "The shortest distance between an atom of the substrate and one of the film.", "interface_dipole_eV": "How far joining raises the film's levels against the substrate's, from where a common vacuum level puts them."}, "search": ["the learned potential PET-MAD, with D3's dispersion, relaxed 32 placings, and has a work of separation of 3.17 J/m² for this one", "Ga₂O₃ ends, before relaxing and in one cell of its face, in O₂, Ga₂ at 0.3 Å, O₂ at 1.1 Å, Ga₂ at 1.9 Å"], "other_endings": [], "bonding": "shortest distance across 2.03 Å (Ta–O, the film's atom first); contacts within 1.17 times their covalent radii and 0.7 Å of both atoms' shortest: Ta–O 15.1 per nm² at 2.03–2.35 Å, Ta–Ga 7.5 per nm² at 2.48–2.71 Å", "structure": {"cell_A": [[4.985, 5.32, 0.0], [-4.985, 5.32, 0.0], [0.0, 0.0, 43.2]], "symbols": "O O Ga Ga O O Ga Ga O O O O Ga Ga O O Ga Ga O O O O Ga Ga O O Ga Ga O O O O Ga Ga O O Ga Ga O O O O Ga Ga O O Ga Ga O O O O Ga Ga O O Ga Ga O O O O Ga Ga O O Ga Ga O O O O Ga Ga O O Ga Ga O O O O Ga Ga O O Ga Ga O O O O Ga Ga O O Ga Ga O O Ta Ta Ta Ta Ta Ta Ta Ta Ta Ta Ta Ta Ta Ta Ta Ta Ta Ta Ta Ta Ta Ta Ta Ta Ta Ta Ta Ta Ta Ta Ta Ta Ta Ta Ta", "substrate_atoms": 100, "positions_from_the_learned_potential_A": [[0.73, 3.52, 7.34], [-3.22, 6.18, 7.34], [2.32, 2.64, 7.77], [-4.81, 5.3, 7.77], [-0.96, 6.75, 8.33], [3.45, 4.09, 8.33], [-0.04, 8.25, 9.14], [-2.45, 5.59, 9.14], [1.71, 2.19, 9.57], [0.78, 4.85, 9.57], [-1.72, 5.75, 10.93], [-0.77, 8.41, 10.93], [0.0, 10.3, 11.3], [-2.49, 7.65, 11.3], [1.51, 3.79, 12.05], [0.98, 1.13, 12.05], [2.49, 5.26, 12.82], [-0.0, 7.92, 12.82], [-0.76, 9.82, 13.16], [-1.74, 7.16, 13.16], [0.76, 2.76, 14.58], [-3.25, 5.42, 14.58], [-2.49, 7.32, 14.92], [-0.0, 9.98, 14.92], [-0.98, 6.13, 15.69], [-1.51, 8.79, 15.69], [-0.0, 7.6, 16.45], [2.49, 4.94, 16.45], [-3.25, 6.84, 16.79], [0.76, 4.18, 16.79], [3.25, 5.1, 18.22], [-0.76, 7.76, 18.22], [-0.0, 9.65, 18.55], [-2.49, 6.99, 18.55], [1.52, 3.12, 19.38], [-4.01, 5.79, 19.39], [2.5, 4.62, 20.06], [-0.01, 7.27, 20.04], [-0.77, 9.15, 20.4], [-1.74, 6.48, 20.42], [0.76, 2.11, 21.95], [1.73, 4.77, 21.93], [-2.48, 6.68, 22.13], [0.04, 9.26, 22.12], [-0.94, 5.5, 22.91], [-1.47, 8.07, 22.91], [-0.21, 6.98, 24.13], [2.63, 4.17, 23.75], [-3.09, 6.64, 24.51], [0.76, 3.77, 24.33], [0.73, 8.84, 7.34], [1.76, 6.18, 7.34], [2.32, 7.96, 7.77], [0.18, 5.3, 7.77], [-0.96, 1.43, 8.33], [-1.53, 4.09, 8.33], [-0.04, 2.93, 9.14], [2.54, 5.59, 9.14], [1.71, 7.51, 9.57], [-4.2, 4.85, 9.57], [3.26, 5.75, 10.93], [-0.77, 3.09, 10.93], [0.0, 4.99, 11.3], [2.49, 7.65, 11.3], [-3.47, 3.79, 12.05], [0.98, 6.45, 12.05], [-2.49, 5.26, 12.82], [-0.0, 2.6, 12.82], [-0.76, 4.5, 13.16], [3.25, 7.16, 13.16], [0.76, 8.08, 14.58], [1.74, 5.42, 14.58], [2.49, 7.32, 14.92], [-0.0, 4.66, 14.92], [4.01, 6.13, 15.69], [-1.51, 3.47, 15.69], [-0.0, 2.28, 16.45], [-2.49, 4.94, 16.45], [1.74, 6.84, 16.79], [0.76, 9.5, 16.79], [-1.74, 5.1, 18.22], [-0.76, 2.44, 18.22], [-0.0, 4.33, 18.55], [2.49, 6.99, 18.55], [1.52, 8.47, 19.34], [0.98, 5.79, 19.36], [-2.48, 4.62, 20.07], [-0.02, 1.96, 20.09], [-0.75, 3.85, 20.43], [3.23, 6.5, 20.41], [0.73, 7.49, 21.81], [-3.24, 4.81, 22.01], [2.35, 6.66, 22.1], [0.03, 4.02, 22.16], [3.95, 5.37, 22.77], [-1.55, 2.79, 22.77], [-0.32, 1.52, 23.61], [-2.26, 4.3, 23.71], [1.67, 6.57, 24.32], [0.51, 8.89, 24.4], [0.28, 1.93, 35.86], [-3.71, 5.12, 34.38], [0.28, 1.93, 32.69], [-3.7, 5.12, 30.99], [0.3, 1.97, 29.35], [-3.75, 5.1, 27.7], [0.52, 2.15, 25.87], [-1.71, 6.18, 35.86], [-0.72, 4.06, 34.38], [-1.71, 6.18, 32.69], [-0.71, 4.06, 30.99], [-1.7, 6.15, 29.33], [-0.74, 4.01, 27.69], [-1.95, 5.97, 25.95], [-0.72, 9.38, 35.86], [0.28, 7.25, 34.38], [-0.71, 9.37, 32.69], [0.29, 7.25, 30.99], [-0.72, 9.38, 29.34], [0.21, 7.23, 27.6], [-0.65, 9.48, 25.95], [-2.71, 2.99, 35.86], [3.27, 6.18, 34.38], [-2.71, 2.99, 32.69], [3.28, 6.18, 30.99], [-2.74, 2.95, 29.33], [3.35, 6.25, 27.65], [2.11, 8.17, 25.82], [1.28, 5.12, 35.86], [2.28, 2.99, 34.38], [1.28, 5.12, 32.69], [2.28, 2.99, 30.99], [1.29, 5.14, 29.32], [2.34, 2.99, 27.7], [1.4, 5.09, 25.9]], "relaxed_positions_A": [[0.73, 3.52, 7.34], [-3.22, 6.18, 7.34], [2.32, 2.64, 7.77], [-4.81, 5.3, 7.77], [-0.96, 6.75, 8.33], [3.45, 4.09, 8.33], [-0.04, 8.25, 9.14], [-2.45, 5.59, 9.14], [1.71, 2.19, 9.57], [0.78, 4.85, 9.57], [-1.72, 5.75, 10.93], [-0.77, 8.41, 10.93], [0.0, 10.3, 11.3], [-2.49, 7.65, 11.3], [1.51, 3.79, 12.05], [0.98, 1.13, 12.05], [2.49, 5.26, 12.82], [0.0, 7.92, 12.82], [-0.76, 9.82, 13.16], [-1.74, 7.16, 13.16], [0.76, 2.76, 14.58], [-3.25, 5.42, 14.58], [-2.49, 7.32, 14.92], [0.0, 9.98, 14.92], [-0.98, 6.13, 15.69], [-1.51, 8.79, 15.69], [0.0, 7.6, 16.45], [2.49, 4.94, 16.45], [-3.25, 6.84, 16.79], [0.76, 4.18, 16.79], [3.25, 5.1, 18.22], [-0.76, 7.76, 18.22], [0.0, 9.65, 18.55], [-2.49, 6.99, 18.55], [1.52, 3.14, 19.34], [-4.01, 5.8, 19.35], [2.51, 4.62, 20.08], [-0.01, 7.27, 20.05], [-0.76, 9.16, 20.38], [-1.75, 6.49, 20.4], [0.77, 2.11, 21.91], [1.74, 4.78, 21.87], [-2.49, 6.66, 22.16], [0.04, 9.24, 22.13], [-0.94, 5.5, 22.89], [-1.47, 8.07, 22.84], [-0.21, 6.98, 24.11], [2.69, 4.15, 23.75], [-3.1, 6.57, 24.35], [0.77, 3.78, 24.22], [0.73, 8.84, 7.34], [1.76, 6.18, 7.34], [2.32, 7.96, 7.77], [0.18, 5.3, 7.77], [-0.96, 1.43, 8.33], [-1.53, 4.09, 8.33], [-0.04, 2.93, 9.14], [2.54, 5.59, 9.14], [1.71, 7.51, 9.57], [-4.2, 4.85, 9.57], [3.26, 5.75, 10.93], [-0.77, 3.09, 10.93], [0.0, 4.99, 11.3], [2.49, 7.65, 11.3], [-3.47, 3.79, 12.05], [0.98, 6.45, 12.05], [-2.49, 5.26, 12.82], [0.0, 2.6, 12.82], [-0.76, 4.5, 13.16], [3.25, 7.16, 13.16], [0.76, 8.08, 14.58], [1.74, 5.42, 14.58], [2.49, 7.32, 14.92], [0.0, 4.66, 14.92], [4.01, 6.13, 15.69], [-1.51, 3.47, 15.69], [0.0, 2.28, 16.45], [-2.49, 4.94, 16.45], [1.74, 6.84, 16.79], [0.76, 9.5, 16.79], [-1.74, 5.1, 18.22], [-0.76, 2.44, 18.22], [0.0, 4.33, 18.55], [2.49, 6.99, 18.55], [1.53, 8.49, 19.3], [0.98, 5.8, 19.31], [-2.48, 4.61, 20.09], [-0.02, 1.95, 20.1], [-0.73, 3.86, 20.41], [3.22, 6.51, 20.4], [0.76, 7.49, 21.76], [-3.24, 4.8, 21.97], [2.35, 6.64, 22.15], [0.06, 4.02, 22.18], [3.96, 5.39, 22.75], [-1.52, 2.79, 22.74], [-0.29, 1.53, 23.58], [-2.26, 4.29, 23.7], [1.69, 6.56, 24.2], [0.5, 8.9, 24.28], [0.3, 1.9, 35.83], [-3.69, 5.1, 34.35], [0.3, 1.9, 32.66], [-3.68, 5.1, 30.96], [0.31, 1.94, 29.3], [-3.7, 5.07, 27.67], [0.61, 2.18, 25.79], [-1.69, 6.16, 35.83], [-0.7, 4.03, 34.35], [-1.69, 6.16, 32.66], [-0.69, 4.03, 30.96], [-1.67, 6.14, 29.28], [-0.7, 3.98, 27.62], [-1.95, 5.95, 25.91], [-0.7, 9.35, 35.83], [0.3, 7.22, 34.35], [-0.69, 9.35, 32.66], [0.31, 7.22, 30.96], [-0.7, 9.36, 29.29], [0.24, 7.19, 27.58], [-0.61, 9.43, 25.92], [-2.69, 2.97, 35.83], [3.29, 6.16, 34.35], [-2.69, 2.97, 32.66], [3.3, 6.16, 30.96], [-2.69, 2.93, 29.28], [3.37, 6.23, 27.6], [2.13, 8.18, 25.81], [1.3, 5.1, 35.83], [2.3, 2.97, 34.35], [1.3, 5.1, 32.66], [2.3, 2.97, 30.96], [1.31, 5.11, 29.27], [2.35, 3.01, 27.63], [1.45, 5.08, 25.82]], "largest_force_eV_per_A": 0.036}, "run_times": ["structure search with the learned potential PET-MAD and D3 (135 atoms): 273 s on 16 vCPUs (Intel Xeon).", "r²SCAN+rVV10 potentials and edges of a bulk crystal in our DFT code (10 atoms): 5 s on 16 vCPUs (AMD EPYC).", "HSE06 band edges of a bulk crystal in our DFT code (10 atoms): 7 s on 16 vCPUs (AMD EPYC).", "r²SCAN+rVV10 relaxation of a slab in our DFT code, 3 runs (35 to 135 atoms): 35 to 457 s each on 16 vCPUs (AMD EPYC, Intel Xeon).", "r²SCAN+rVV10 single point of a slab in our DFT code (135 atoms): 200 s on 60 vCPUs (AMD EPYC).", "r²SCAN+rVV10 single point of a slab in our DFT code, 2 runs (35 to 100 atoms): 29 to 163 s each on 16 vCPUs (AMD EPYC)."]}